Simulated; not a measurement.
{"material": "C2/m Gd₃BiO₃(20-1) on P-3m1 ThCu₂P₂(0001)", "family": "junctions of semiconductors and insulators", "design": {"substrate": "ThCu2P2", "film": "Gd3BiO3", "fit": 1}, "method": "One abrupt interface between two stoichiometric slabs in vacuum, at 0 K, with the film strained to the substrate. Indices are on the axes of each space group's standard setting. Each crystal was relaxed beforehand in r²SCAN+rVV10 in VASP. The learned potential PET-MAD ranked its faces and endings, and with D3 chose the arrangement, and but for magnetic metals and some other magnets set the film's thinning and inner displacements and each slab's far face, which DFT holds as they are. r²SCAN+rVV10 in our DFT code (PAW, 480 eV, dipole correction) relaxed up to 6 Å on each side of the interface, and the same atoms of each slab alone, for up to three pairs of endings. The values are those of the pair with the highest work of separation less the cost of its two cuts, which is the potential's less what the bare slabs gain in DFT. Band edges are those of the unstrained bulk crystals in HSE06, plus any spin–orbit shift from r²SCAN in VASP, lined up by the atoms' potentials in each slab's middle, and followed to the interface along any field there.", "check_against_measurements": {"summary": "The valence offsets were compared with published measurements on 103 pairs, whatever face was measured, and the conduction offsets on 40, many of them derived from measured gaps. They were 0.91 and 0.93 eV off (root mean square). Half of the valence offsets were within 0.38 eV, but 19 missed by over 1 eV, and the worst by 3.9 eV. Sorted afterwards, those with a face that is said to be made neutral by a partly filled plane, or with a warning of a field, did no better than predicting no change, and those with a gap of over 6 eV were about 1.2 eV off. The work and the dipole are unchecked. About a fifth of the library was added after this comparison: most of its magnets, ordered alloys and semimetals, every crystal of over 24 atoms, and those with Pr, Nd or a noble gas.", "properties": {"valence offset": {"bar": "missed, with a mean error in a change of 0.92 eV, against a bar of 0.35 and 1.76 for predicting no change", "least_change_taken_as_resolved": "0.95 eV"}, "conduction offset": {"bar": "missed, with a mean error in a change of 0.70 eV, against a bar of 0.35 and 1.42 for predicting no change", "least_change_taken_as_resolved": "0.95 eV"}}}, "known_limit": "Where our DFT code holds a lanthanide's 4f shell in the core, it uses pslibrary's PAW files with an added f projector. That projector was set by agreement with VASP, so a repeat in VASP isn't wholly independent.", "warnings": ["Spin–orbit coupling may close or invert Gd₃BiO₃'s gap, which these edges don't allow for, so they may be out by a few tenths of an eV.", "The 4f electrons of Gd are held in the core, as for a trivalent atom, by pslibrary's PAW files with an added f projector that was set by agreement with VASP.", "Nothing tests how far the two crystals would react in time, or whether this interface could be grown. Other faces, endings or oxygen contents can give very different values."], "caution": "Some of these results are doubtful; see the notes after them.", "substrate": {"formula": "ThCu2P2", "space_group": "P-3m1", "lattice_lengths_A": [3.998, 3.998, 6.475], "face": "(0001)", "cells_in_the_ending": 1, "outer_planes_before_relaxing": "Cu, P at 0.6 Å, Th at 2.4 Å", "on_the_relaxed_bare_face": "each element's outermost atom lies at a depth of 0.0 Å for Cu, 0.3 Å for P and 2.1 Å for Th", "hse06_gap_eV": 0.35, "r2scan_rvv10_gap_without_spin_orbit_coupling_eV": 0.2, "spin_orbit_coupling_included": true, "bare_ionisation_energy_eV": 4.85, "bare_electron_affinity_eV": 4.5}, "film": {"formula": "Gd3BiO3", "space_group": "C2/m", "lattice_lengths_A": [13.196, 3.935, 11.794], "face": "(20-1)", "cells_in_the_ending": 1, "outer_planes_before_relaxing": "Bi, Gd at 0.6 Å, O at 0.9 Å, Gd at 1.6 Å", "on_the_relaxed_bare_face": "each element's outermost atom lies at a depth of 0.0 Å for Bi, 1.0 Å for Gd and 1.9 Å for O", "note": "The lattice lengths are the unstrained crystal's, and the bare levels the strained film's.", "hse06_gap_eV": 0.62, "r2scan_rvv10_gap_without_spin_orbit_coupling_eV": 0.48, "spin_orbit_coupling_included": true, "bare_ionisation_energy_eV": 3.84, "bare_electron_affinity_eV": 3.22}, "fit": "1 cell of Gd₃BiO₃(20-1) on 3 of ThCu₂P₂(0001), with [010] along [11-20], in 41.5 Å² and 116 atoms; the film is strained by +1.6% and −0.1% in the plane and −0.7% along its normal", "values": {"valence_offset_eV": 0.92, "conduction_offset_eV": 1.19, "work_of_separation_J_per_m2": 1.25, "shortest_distance_across_A": 2.6, "interface_dipole_eV": -0.1, "alignment": "a broken gap (type III), with the lower conduction edge in ThCu₂P₂ and the higher valence edge in Gd₃BiO₃"}, "standard_errors": {"valence_offset_eV": 0.2, "conduction_offset_eV": 0.2, "interface_dipole_eV": 0.2}, "definitions": {"valence_offset_eV": "The film's valence edge less the substrate's.", "conduction_offset_eV": "The film's conduction edge less the substrate's.", "work_of_separation_J_per_m2": "The energy to part the interface into two relaxed slabs, with the film still strained.", "shortest_distance_across_A": "The shortest distance between an atom of the substrate and one of the film.", "interface_dipole_eV": "How far joining raises the film's levels against the substrate's, from where a common vacuum level puts them.", "standard_errors": "Rough allowances for tied endings, a field in a slab, charge in r²SCAN's bands or a semimetal's gap on the k-mesh. They aren't statistical, and leave out the method's own error."}, "search": ["the learned potential PET-MAD, with D3's dispersion, relaxed 32 placings, and has a work of separation of 1.55 J/m² for this one", "ThCu₂P₂ ends, before relaxing and in one cell of its face, in Cu, P at 0.6 Å, Th at 2.4 Å", "Gd₃BiO₃ ends, before relaxing and in one cell of its face, in Bi, Gd at 0.6 Å, O at 0.9 Å, Gd at 1.6 Å", "the potential has no spin, and was given Y in place of Gd"], "other_endings": [], "bonding": "shortest distance across 2.60 Å (Bi–P, the film's atom first); contacts within 1.17 times their covalent radii and 0.7 Å of both atoms' shortest: Bi–P 2.4 per nm² at 2.60 Å, Bi–Cu 4.8 per nm² at 2.70–3.18 Å, Gd–Cu 7.2 per nm² at 2.92–3.56 Å, Gd–P 7.2 per nm² at 3.04–3.14 Å", "structure": {"cell_A": [[3.998, 0.0, 0.0], [-1.999, 10.387, 0.0], [0.0, 0.0, 64.0]], "symbols": "Cu P Th P Cu Cu P Th P Cu Cu P Th P Cu Cu P Th P Cu Cu P Th P Cu Cu P Th P Cu Cu P Th P Cu Cu P Th P Cu Cu P Th P Cu Cu P Th P Cu Cu P Th P Cu Cu P Th P Cu Bi Gd O Gd Gd O O O O Gd Gd O Gd Bi Bi Gd O Gd Gd O O O O Gd Gd O Gd Bi Bi Gd O Gd Gd O O O O Gd Gd O Gd Bi Bi Gd O Gd Gd O O O O Gd Gd O Gd Bi", "substrate_atoms": 60, "positions_from_the_learned_potential_A": [[2.0, 1.15, 6.76], [-0.0, 2.31, 6.98], [1.99, 10.39, 8.77], [2.0, 1.15, 10.49], [0.0, 2.31, 11.13], [2.0, 1.15, 12.89], [0.0, 2.31, 13.51], [0.0, 0.0, 15.25], [2.0, 1.15, 16.99], [0.0, 2.31, 17.61], [2.0, 1.15, 19.37], [0.0, 2.31, 19.98], [0.0, 0.0, 21.73], [2.0, 1.15, 23.47], [0.0, 2.31, 24.08], [2.02, 1.58, 25.85], [0.02, 2.71, 26.41], [0.01, 0.42, 28.22], [2.0, 1.55, 30.25], [0.0, 2.65, 30.31], [-0.0, 4.61, 6.76], [1.99, 5.77, 6.98], [1.99, 3.46, 8.77], [-0.0, 4.62, 10.49], [2.0, 5.77, 11.13], [0.0, 4.62, 12.89], [2.0, 5.77, 13.51], [2.0, 3.46, 15.25], [0.0, 4.62, 16.99], [2.0, 5.77, 17.61], [0.0, 4.62, 19.37], [2.0, 5.77, 19.98], [2.0, 3.46, 21.73], [0.0, 4.62, 23.47], [2.0, 5.77, 24.08], [0.01, 5.07, 25.85], [2.01, 6.2, 26.47], [2.01, 3.81, 28.11], [0.04, 5.04, 29.85], [2.03, 6.19, 30.22], [2.0, 8.08, 6.76], [-0.0, 9.23, 6.98], [-0.0, 6.92, 8.77], [2.0, 8.08, 10.49], [0.0, 9.23, 11.13], [2.0, 8.08, 12.89], [0.0, 9.23, 13.51], [0.0, 6.92, 15.25], [2.0, 8.08, 16.99], [0.0, 9.23, 17.61], [2.0, 8.08, 19.37], [0.0, 9.23, 19.98], [0.0, 6.92, 21.73], [2.0, 8.08, 23.47], [0.0, 9.23, 24.08], [2.01, 8.55, 25.86], [0.01, 9.68, 26.45], [0.02, 7.39, 28.15], [2.0, 8.49, 30.32], [0.0, 9.68, 30.26], [-0.09, 1.83, 57.24], [1.91, 8.92, 56.14], [-0.09, 9.12, 55.23], [1.91, 4.67, 55.39], [1.91, 1.07, 54.7], [1.91, 7.05, 54.96], [-0.09, 5.01, 54.51], [1.91, 3.12, 53.91], [-0.09, 0.96, 53.61], [-0.09, 7.17, 53.78], [-0.09, 3.32, 52.85], [-0.09, 8.87, 52.17], [1.91, 10.0, 51.91], [1.91, 5.65, 51.31], [1.91, 1.83, 50.58], [-0.09, 7.87, 49.98], [1.91, 8.99, 49.72], [-0.09, 4.19, 48.98], [-0.09, 0.47, 48.36], [-0.09, 6.65, 48.1], [1.91, 4.4, 47.89], [-0.09, 2.48, 47.48], [1.91, 0.21, 47.26], [1.91, 6.39, 47.0], [1.91, 2.69, 46.39], [1.91, 8.27, 45.65], [-0.09, 9.39, 45.39], [-0.09, 5.05, 44.78], [-0.09, 1.22, 44.06], [1.91, 7.26, 43.45], [-0.09, 8.39, 43.19], [1.91, 3.58, 42.46], [-0.09, 10.25, 41.84], [1.91, 6.05, 41.58], [-0.09, 3.79, 41.37], [1.91, 1.87, 40.96], [1.91, 10.0, 40.74], [-0.09, 5.79, 40.48], [-0.09, 2.08, 39.87], [-0.09, 7.66, 39.13], [1.91, 8.79, 38.87], [1.91, 4.44, 38.26], [1.91, 0.62, 37.53], [-0.09, 6.66, 37.1], [1.91, 7.72, 36.69], [-0.08, 2.9, 35.9], [1.92, 9.47, 35.02], [-0.09, 5.3, 35.37], [1.92, 3.18, 34.85], [-0.08, 1.25, 34.27], [-0.08, 9.62, 33.9], [1.91, 5.44, 34.48], [1.92, 1.53, 33.31], [1.92, 7.57, 33.67], [-0.07, 7.87, 32.55], [-0.12, 4.43, 32.34]], "relaxed_positions_A": [[2.0, 1.15, 6.76], [-0.0, 2.31, 6.98], [1.99, 10.39, 8.77], [2.0, 1.15, 10.49], [0.0, 2.31, 11.13], [2.0, 1.15, 12.89], [0.0, 2.31, 13.51], [0.0, 0.0, 15.25], [2.0, 1.15, 16.99], [0.0, 2.31, 17.61], [2.0, 1.15, 19.37], [0.0, 2.31, 19.98], [0.0, 0.0, 21.73], [2.0, 1.15, 23.47], [0.0, 2.31, 24.08], [2.02, 1.5, 25.83], [0.02, 2.64, 26.41], [0.01, 0.34, 28.22], [2.01, 1.53, 30.19], [0.02, 2.64, 30.36], [-0.0, 4.61, 6.76], [1.99, 5.77, 6.98], [1.99, 3.46, 8.77], [-0.0, 4.62, 10.49], [2.0, 5.77, 11.13], [0.0, 4.62, 12.89], [2.0, 5.77, 13.51], [2.0, 3.46, 15.25], [0.0, 4.62, 16.99], [2.0, 5.77, 17.61], [0.0, 4.62, 19.37], [2.0, 5.77, 19.98], [2.0, 3.46, 21.73], [0.0, 4.62, 23.47], [2.0, 5.77, 24.08], [0.01, 5.01, 25.83], [2.01, 6.15, 26.45], [2.02, 3.77, 28.1], [0.04, 4.98, 29.82], [2.04, 6.11, 30.32], [2.0, 8.08, 6.76], [-0.0, 9.23, 6.98], [-0.0, 6.92, 8.77], [2.0, 8.08, 10.49], [0.0, 9.23, 11.13], [2.0, 8.08, 12.89], [0.0, 9.23, 13.51], [0.0, 6.92, 15.25], [2.0, 8.08, 16.99], [0.0, 9.23, 17.61], [2.0, 8.08, 19.37], [0.0, 9.23, 19.98], [0.0, 6.92, 21.73], [2.0, 8.08, 23.47], [0.0, 9.23, 24.08], [2.01, 8.46, 25.86], [0.01, 9.6, 26.41], [0.02, 7.35, 28.17], [2.0, 8.43, 30.28], [0.0, 9.62, 30.23], [-0.11, 1.83, 57.34], [1.89, 8.93, 56.23], [-0.11, 9.13, 55.33], [1.89, 4.67, 55.49], [1.89, 1.08, 54.8], [1.89, 7.06, 55.06], [-0.11, 5.02, 54.6], [1.89, 3.12, 54.01], [-0.11, 0.96, 53.7], [-0.11, 7.18, 53.88], [-0.11, 3.32, 52.95], [-0.11, 8.87, 52.27], [1.89, 10.0, 52.01], [1.89, 5.65, 51.4], [1.89, 1.83, 50.68], [-0.11, 7.87, 50.08], [1.89, 9.0, 49.82], [-0.11, 4.19, 49.08], [-0.11, 0.48, 48.46], [-0.11, 6.66, 48.2], [1.89, 4.4, 47.99], [-0.11, 2.48, 47.58], [1.89, 0.22, 47.36], [1.89, 6.4, 47.1], [1.89, 2.69, 46.49], [1.89, 8.27, 45.75], [-0.11, 9.4, 45.49], [-0.11, 5.05, 44.88], [-0.11, 1.23, 44.16], [1.89, 7.27, 43.55], [-0.11, 8.39, 43.29], [1.89, 3.59, 42.56], [-0.11, 10.26, 41.94], [1.89, 6.05, 41.68], [-0.11, 3.8, 41.47], [1.89, 1.88, 41.05], [1.89, 10.0, 40.83], [-0.11, 5.79, 40.58], [-0.11, 2.09, 39.97], [-0.11, 7.67, 39.22], [1.89, 8.79, 38.96], [1.89, 4.45, 38.36], [1.89, 0.62, 37.63], [-0.11, 6.68, 37.16], [1.89, 7.69, 36.7], [-0.11, 2.88, 35.99], [1.9, 9.48, 35.09], [-0.12, 5.26, 35.46], [1.89, 3.18, 34.9], [-0.1, 1.27, 34.3], [-0.09, 9.64, 33.95], [1.88, 5.44, 34.52], [1.9, 1.56, 33.31], [1.91, 7.6, 33.68], [-0.08, 7.87, 32.57], [-0.17, 4.45, 32.36]], "largest_force_eV_per_A": 0.051}, "notes_on_the_results": {"warnings": ["Alone, the slab of Gd₃BiO₃ has states deep in its gap, as a face that isn't fully reconstructed does. Its bare levels, the dipole and the work may therefore be far from a real surface's, and so may the line-up where the crystals hardly bond.", "In r²SCAN's narrower gaps the two crystals' bands overlap, so charge that passes between them may make the offsets too small."]}, "run_times": ["structure search with the learned potential PET-MAD and D3 (116 atoms): 136 s on 16 vCPUs (AMD EPYC).", "r²SCAN+rVV10 potentials and edges of a bulk crystal in our DFT code (5 atoms): 8 s on 16 vCPUs (AMD EPYC).", "HSE06 band edges of a bulk crystal in our DFT code (5 atoms): 13 s on 16 vCPUs (Intel Xeon).", "r²SCAN+rVV10 potentials and edges of a bulk crystal in our DFT code (14 atoms): 13 s on 16 vCPUs (Intel Xeon).", "HSE06 band edges of a bulk crystal in our DFT code (14 atoms): 165 s on 16 vCPUs (Intel Xeon).", "r²SCAN+rVV10 relaxation of a slab in our DFT code, 2 runs (56 to 116 atoms): 516 to 2,891 s each on 16 vCPUs (Intel Xeon).", "r²SCAN+rVV10 single point of a slab in our DFT code, 2 runs (56 to 116 atoms): 185 to 1,353 s each on 16 vCPUs (Intel Xeon).", "r²SCAN+rVV10 relaxation of a slab in our DFT code (60 atoms): 304 s on 16 vCPUs (Intel Xeon).", "r²SCAN+rVV10 single point of a slab in our DFT code (60 atoms): 58 s on 16 vCPUs (Intel Xeon)."]}